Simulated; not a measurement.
{"material": "amorphous Si₅₅Mg₂₅Ta₁₁Ti₉ oxide", "family": "silicate, aluminate and oxynitride glasses", "design": {"Al": 0, "Mg": 25, "Sr": 0, "La": 0, "Y": 0, "Sc": 0, "Ta": 11, "Ti": 9, "nitrogen": 0}, "nominal_atomic_percent": {"Si": 19.61, "Mg": 8.91, "Ta": 3.92, "Ti": 3.21, "O": 64.35}, "method": "One small cell of this glass, which a learned potential quenched from the melt. r²SCAN in the DFT code relaxed the atoms without spin, in a cell whose volume the potential had set, and HSE06 was run on the result. A gap lies between a cell's highest filled and lowest empty levels at Γ, so tail and defect states count. The formation energy is from the elements' crystals and O₂ and N₂ molecules, with no correction. The quench is many orders of magnitude faster than any real melt's, and the glass has no hydrogen or pores, so a deposited film may be denser or lighter. This composition may crystallise or unmix when it is really melted.", "check_against_measurements": "None of these values has been checked against measurements.", "atoms_in_the_cell": {"Mg": 7, "O": 53, "Si": 16, "Ta": 4, "Ti": 2}, "shows_crystalline_order": false, "formation_energy_ev_per_atom": -2.95, "r2scan_gap_ev": 3.152, "hse06_gap_ev": 4.514, "relaxation": {"converged": true, "steps": 5, "energy_change_ev": -0.122, "largest_force_left_ev_per_angstrom": 0.058}, "structure_from_the_learned_potential": {"cubic_cell_side_angstrom": 10.484, "positions_angstrom": {"Mg": [[5.959, 3.007, 9.254], [8.46, 5.895, 5.941], [2.765, 4.405, 5.641], [5.953, 7.82, 5.462], [3.186, 2.485, 10.402], [1.47, 8.235, 2.12], [8.171, 3.324, 7.248]], "O": [[3.94, 3.933, 9.324], [4.873, 9.61, 9.646], [7.665, 8.74, 5.602], [5.032, 1.632, 10.407], [2.295, 3.432, 1.52], [8.862, 5.006, 7.829], [2.821, 4.581, 3.612], [1.351, 8.573, 10.182], [1.138, 5.442, 5.764], [2.97, 2.458, 6.191], [6.535, 1.72, 4.713], [7.132, 2.63, 2.321], [10.369, 9.089, 2.859], [8.75, 4.002, 5.413], [1.426, 6.259, 0.923], [7.918, 7.625, 2.868], [3.636, 2.014, 3.512], [4.721, 10.252, 4.347], [6.649, 4.452, 0.346], [4.806, 0.746, 6.9], [7.187, 0.087, 10.361], [2.068, 0.955, 9.965], [2.697, 6.397, 9.063], [9.132, 2.022, 3.826], [0.602, 2.764, 5.331], [5.348, 6.116, 9.163], [6.417, 5.92, 5.785], [9.706, 0.381, 9.73], [4.794, 3.775, 1.957], [1.266, 6.65, 3.363], [9.673, 7.11, 4.878], [4.887, 8.304, 6.959], [2.411, 9.52, 7.807], [5.449, 7.887, 3.446], [1.873, 0.363, 5.213], [1.637, 8.03, 5.512], [7.829, 10.454, 3.232], [7.791, 2.091, 8.758], [3.159, 8.915, 2.522], [7.981, 10.089, 7.85], [4.917, 3.669, 5.216], [10.407, 4.222, 3.186], [0.027, 6.542, 9.194], [4.084, 5.278, 7.036], [5.397, 10.085, 1.753], [9.757, 9.744, 5.596], [10.388, 9.115, 7.744], [6.277, 3.808, 7.462], [8.61, 7.462, 7.464], [7.943, 6.523, 9.825], [0.873, 1.051, 7.427], [6.675, 5.33, 2.856], [6.024, 6.988, 1.024]], "Si": [[9.835, 3.328, 4.454], [0.786, 6.746, 4.937], [5.603, 0.148, 0.247], [6.489, 6.043, 10.281], [9.03, 6.365, 8.619], [5.532, 4.683, 6.341], [3.439, 3.378, 2.704], [7.627, 1.566, 3.507], [8.175, 0.575, 9.161], [4.585, 9.346, 2.98], [1.539, 1.707, 6.089], [3.945, 5.403, 8.696], [6.375, 4.006, 1.94], [8.795, 9.04, 6.882], [6.507, 6.947, 2.563], [1.402, 6.934, 9.911]], "Ta": [[4.286, 9.705, 7.861], [0.933, 10.278, 9.157], [8.88, 8.955, 3.87], [4.663, 1.61, 5.117]], "Ti": [[1.355, 5.037, 2.416], [1.086, 9.55, 6.244]]}}, "structure_relaxed_by_dft": {"cubic_cell_side_angstrom": 10.484, "positions_angstrom": {"Mg": [[5.959, 3.0, 9.261], [8.46, 5.905, 5.971], [2.752, 4.402, 5.667], [5.964, 7.798, 5.489], [3.195, 2.494, 10.403], [1.477, 8.204, 2.093], [8.196, 3.338, 7.305]], "O": [[3.952, 3.938, 9.335], [4.891, 9.605, 9.621], [7.659, 8.721, 5.601], [5.042, 1.622, 10.408], [2.3, 3.409, 1.519], [8.866, 5.028, 7.842], [2.77, 4.55, 3.63], [1.372, 8.589, 10.178], [1.148, 5.452, 5.8], [2.98, 2.459, 6.2], [6.531, 1.728, 4.69], [7.131, 2.652, 2.323], [10.385, 9.042, 2.884], [8.754, 4.012, 5.444], [1.433, 6.275, 0.914], [7.918, 7.626, 2.835], [3.65, 2.0, 3.505], [4.71, 10.27, 4.31], [6.622, 4.47, 0.356], [4.818, 0.722, 6.878], [7.199, 0.066, 10.361], [2.095, 0.959, 9.925], [2.704, 6.397, 9.068], [9.138, 2.031, 3.846], [0.605, 2.762, 5.356], [5.361, 6.126, 9.154], [6.414, 5.906, 5.806], [9.72, 0.39, 9.718], [4.776, 3.79, 1.974], [1.262, 6.603, 3.366], [9.666, 7.082, 4.868], [4.839, 8.292, 6.938], [2.409, 9.542, 7.782], [5.449, 7.891, 3.454], [1.868, 0.366, 5.236], [1.605, 8.029, 5.457], [7.858, 10.475, 3.218], [7.793, 2.084, 8.783], [3.157, 8.896, 2.5], [7.988, 10.112, 7.833], [4.907, 3.675, 5.208], [10.411, 4.234, 3.221], [0.036, 6.558, 9.191], [4.088, 5.262, 7.042], [5.394, 10.075, 1.738], [9.748, 9.723, 5.563], [10.386, 9.14, 7.722], [6.279, 3.788, 7.466], [8.616, 7.472, 7.471], [7.951, 6.541, 9.842], [0.86, 1.094, 7.455], [6.656, 5.346, 2.866], [6.009, 7.009, 1.022]], "Si": [[9.84, 3.336, 4.491], [0.767, 6.714, 4.944], [5.615, 0.134, 0.23], [6.493, 6.061, 10.287], [9.029, 6.385, 8.626], [5.533, 4.662, 6.347], [3.414, 3.371, 2.712], [7.64, 1.577, 3.492], [8.18, 0.568, 9.162], [4.574, 9.34, 2.957], [1.551, 1.704, 6.113], [3.955, 5.409, 8.701], [6.357, 4.025, 1.952], [8.792, 9.042, 6.877], [6.497, 6.958, 2.56], [1.411, 6.952, 9.909]], "Ta": [[4.281, 9.699, 7.851], [0.941, 10.302, 9.128], [8.876, 8.942, 3.852], [4.67, 1.596, 5.103]], "Ti": [[1.331, 5.032, 2.415], [1.077, 9.523, 6.211]]}}, "run_times": ["a learned potential's quench at 7 K/ps in LAMMPS, 4 melts to a run, 4 runs (399 to 401 atoms): 4,118 to 4,153 s each on 4 vCPUs (AMD EPYC).", "a learned potential's quench of 6 small cells in LAMMPS (82 atoms): 188 s on 4 vCPUs (AMD EPYC).", "r²SCAN relaxation, 6 runs (78 to 82 atoms): 40 to 321 s each on 16 vCPUs (AMD EPYC, Intel Xeon).", "r²SCAN single point, 6 runs (78 to 82 atoms): 5 to 63 s each on 16 vCPUs (AMD EPYC, Intel Xeon).", "HSE06 single point, 6 runs (78 to 82 atoms): 12 to 20 s each on 16 vCPUs (AMD EPYC)."]}